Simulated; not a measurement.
{"series": "Selective deposition: each precursor on a layer of IMe [1,3-dimethylimidazol-2-ylidene] on amorphous SiO₂ with 4.1 OH per nm²", "what_changes": "the precursor", "about": "These values are gathered from the members' own records, and the series may have further members that aren't given here. A pair of members is compared in the methods that have both. The methods disagree on it if two put it in opposite orders, each by more than any stated margin, and it's otherwise too close to tell if one is within that margin. Signs are counted likewise. A percentage is null where the mean size is within the margin. Agreement between methods doesn't show that they're right.", "quantities": [{"quantity": "the whole precursor's adsorption energy on the full layer, in eV", "methods_and_checks": ["Plane-wave PAW DFT on slabs in the DFT code. Learned potentials proposed the structures, r²SCAN+rVV10 converged them, and any other method is a single point on those. Energies have no zero-point terms. Each member has the fastest of its searched reactions, by transition-state theory at 250 °C and 10 Pa, so the sort can change along the series. A product can fall back until its by-product leaves, or until a further step uses it up, which is assumed to take a second. An H atom that splits off an arriving molecule on a metal is assumed not to return. The layer is one packing in a small periodic cell, on an ideal slab, and a missing molecule repeats in every cell. A real layer has a range of gaps, and boundaries and dirt, and can spread aside to make room. A co-reactant can also change it, as by hydrolysing a silane's remaining ligands. So these numbers don't say whether a real film grows. No barrier in a layer has been checked against a measurement. Forty cases on layers were searched again, from another seed and with twice the effort. In r²SCAN+rVV10, 76 bound states moved by 0.06 eV on average (5% of the binding), and three were lower by 0.2 to 0.9 eV. 126 reactions' tops moved by 0.15 eV (13% of their mean distance from the gas's level): 12 were lower by 0.2 to 1.3 eV, and 14 higher by 0.2 to 1.0. So the fastest rate at 250 °C moved over a hundredfold on 17 of 75 faces. Both searches share their potentials and their rules for sites, and can miss the same path. These are calculated steps on ideal slabs, and no forecast of whether or where a film grows, even where the methods agree. A rule that we built on such steps called 22 of 50 published cases of selective deposition rightly (44%), where always saying “no selectivity” gets 25."], "members": [{"member": "Hf(NMe₂)₄ [tetrakis(dimethylamido)hafnium]", "r²SCAN+rVV10": -1.41, "rev-vdW-DF2": -1.14, "optB88-vdW": -1.47, "HSE06-D3(BJ)": -1.32, "ωB97M-V": -1.47}, {"member": "HfCl₄ [hafnium tetrachloride]", "r²SCAN+rVV10": -2.37, "rev-vdW-DF2": -1.97, "optB88-vdW": -2.23, "HSE06-D3(BJ)": -2.41, "ωB97M-V": -2.52}, {"member": "HfCp(NMe₂)₃ [(cyclopentadienyl)tris(dimethylamido)hafnium]", "r²SCAN+rVV10": -0.76, "rev-vdW-DF2": -0.54, "optB88-vdW": -0.89, "HSE06-D3(BJ)": -0.67, "ωB97M-V": -0.86}, {"member": "Mo(CO)₆ [hexacarbonylmolybdenum]", "r²SCAN+rVV10": -0.66, "rev-vdW-DF2": -0.52, "optB88-vdW": -0.74, "HSE06-D3(BJ)": -0.66, "ωB97M-V": -0.64}, {"member": "MoCl₅ [molybdenum pentachloride]", "r²SCAN+rVV10": -2.2, "rev-vdW-DF2": -1.89, "optB88-vdW": -2.14, "HSE06-D3(BJ)": -2.28}, {"member": "MoO₂Cl₂ [dichlorodioxomolybdenum]", "r²SCAN+rVV10": -1.49, "rev-vdW-DF2": -1.26, "optB88-vdW": -1.42, "HSE06-D3(BJ)": -1.56, "ωB97M-V": -1.52}, {"member": "Ru(EtCp)₂ [bis(ethylcyclopentadienyl)ruthenium]", "r²SCAN+rVV10": -1.01, "rev-vdW-DF2": -0.89, "optB88-vdW": -1.2, "HSE06-D3(BJ)": -1.03, "ωB97M-V": -1.04}, {"member": "Ru(tmm)(CO)₃ [tricarbonyl(trimethylenemethane)ruthenium]", "r²SCAN+rVV10": -0.71, "rev-vdW-DF2": -0.64, "optB88-vdW": -0.9, "HSE06-D3(BJ)": -0.73, "ωB97M-V": -0.75}, {"member": "RuO₄ [ruthenium tetroxide]", "r²SCAN+rVV10": -0.69, "rev-vdW-DF2": -0.52, "optB88-vdW": -0.66, "HSE06-D3(BJ)": -0.62}], "agreement": {"margin": 0.1, "all methods": {"on_each_member's_sign": {"agree": 9, "disagree": 0}, "on_each_pair's_order": {"agree": 28, "disagree": 0, "too_close_to_tell": 8}}, "rev-vdW-DF2 against r²SCAN+rVV10": {"on_each_member's_sign": {"agree": 9, "disagree": 0}, "on_each_pair's_order": {"agree": 28, "disagree": 0, "too_close_to_tell": 8}, "mean_difference": 0.214, "mean_absolute_difference_as_percent_of_the_mean_size": 17.1, "mean_absolute_difference_in_changes_between_members_as_percent_of_their_mean_size": 16.3}, "optB88-vdW against r²SCAN+rVV10": {"on_each_member's_sign": {"agree": 9, "disagree": 0}, "on_each_pair's_order": {"agree": 28, "disagree": 0, "too_close_to_tell": 8}, "mean_difference": -0.0389, "mean_absolute_difference_as_percent_of_the_mean_size": 8.4, "mean_absolute_difference_in_changes_between_members_as_percent_of_their_mean_size": 19.1}, "HSE06-D3(BJ) against r²SCAN+rVV10": {"on_each_member's_sign": {"agree": 9, "disagree": 0}, "on_each_pair's_order": {"agree": 29, "disagree": 0, "too_close_to_tell": 7}, "mean_difference": 0.00222, "mean_absolute_difference_as_percent_of_the_mean_size": 4.2, "mean_absolute_difference_in_changes_between_members_as_percent_of_their_mean_size": 10.3}, "ωB97M-V against r²SCAN+rVV10": {"on_each_member's_sign": {"agree": 7, "disagree": 0}, "on_each_pair's_order": {"agree": 17, "disagree": 0, "too_close_to_tell": 4}, "mean_difference": -0.0557, "mean_absolute_difference_as_percent_of_the_mean_size": 5.1, "mean_absolute_difference_in_changes_between_members_as_percent_of_their_mean_size": 9.3}}}, {"quantity": "the energy of the fastest reaction's top on the full layer, from the reactants, in eV", "methods_and_checks": ["Plane-wave PAW DFT on slabs in the DFT code. Learned potentials proposed the structures, r²SCAN+rVV10 converged them, and any other method is a single point on those. Energies have no zero-point terms. Each member has the fastest of its searched reactions, by transition-state theory at 250 °C and 10 Pa, so the sort can change along the series. A product can fall back until its by-product leaves, or until a further step uses it up, which is assumed to take a second. An H atom that splits off an arriving molecule on a metal is assumed not to return. The layer is one packing in a small periodic cell, on an ideal slab, and a missing molecule repeats in every cell. A real layer has a range of gaps, and boundaries and dirt, and can spread aside to make room. A co-reactant can also change it, as by hydrolysing a silane's remaining ligands. So these numbers don't say whether a real film grows. No barrier in a layer has been checked against a measurement. Forty cases on layers were searched again, from another seed and with twice the effort. In r²SCAN+rVV10, 76 bound states moved by 0.06 eV on average (5% of the binding), and three were lower by 0.2 to 0.9 eV. 126 reactions' tops moved by 0.15 eV (13% of their mean distance from the gas's level): 12 were lower by 0.2 to 1.3 eV, and 14 higher by 0.2 to 1.0. So the fastest rate at 250 °C moved over a hundredfold on 17 of 75 faces. Both searches share their potentials and their rules for sites, and can miss the same path. These are calculated steps on ideal slabs, and no forecast of whether or where a film grows, even where the methods agree. A rule that we built on such steps called 22 of 50 published cases of selective deposition rightly (44%), where always saying “no selectivity” gets 25."], "members": [{"member": "Hf(NMe₂)₄ [tetrakis(dimethylamido)hafnium]", "note": "O–H* + Hf(NMe₂)₄ → O–Hf(NMe₂)₃* + HNMe₂. Its top is a constrained structure, and no saddle.", "r²SCAN+rVV10": -0.86, "rev-vdW-DF2": -0.56, "optB88-vdW": -0.93, "HSE06-D3(BJ)": -0.66, "ωB97M-V": -0.93}, {"member": "HfCl₄ [hafnium tetrachloride]", "note": "O–H* + HfCl₄ → O–HfCl₃* + HCl.", "r²SCAN+rVV10": -1.54, "rev-vdW-DF2": -1.2, "optB88-vdW": -1.44, "HSE06-D3(BJ)": -1.54, "ωB97M-V": -1.61}, {"member": "HfCp(NMe₂)₃ [(cyclopentadienyl)tris(dimethylamido)hafnium]", "note": "O–H* + HfCp(NMe₂)₃ → O–Hf(C₅H₅)(NMe₂)₂* + HNMe₂.", "r²SCAN+rVV10": -1.06, "rev-vdW-DF2": -0.94, "optB88-vdW": -1.28, "HSE06-D3(BJ)": -1.1, "ωB97M-V": -1.05}, {"member": "Mo(CO)₆ [hexacarbonylmolybdenum]", "note": "Mo(CO)₆ → Mo(CO)₅* + CO.", "r²SCAN+rVV10": 0.47, "rev-vdW-DF2": 0.58, "optB88-vdW": 0.31, "HSE06-D3(BJ)": 0.51, "ωB97M-V": 0.54}, {"member": "MoCl₅ [molybdenum pentachloride]", "note": "O–H* + MoCl₅ → O–MoCl₄* + HCl.", "r²SCAN+rVV10": -0.2, "rev-vdW-DF2": -0.12, "optB88-vdW": -0.34, "HSE06-D3(BJ)": -0.27}, {"member": "MoO₂Cl₂ [dichlorodioxomolybdenum]", "note": "O–H* + MoO₂Cl₂ → O–MoO₂Cl* + HCl. Somewhere on its path other bonds changed too, or an inhibitor was pushed up.", "r²SCAN+rVV10": -0.23, "rev-vdW-DF2": -0.04, "optB88-vdW": -0.28, "HSE06-D3(BJ)": -0.28, "ωB97M-V": -0.18}, {"member": "Ru(EtCp)₂ [bis(ethylcyclopentadienyl)ruthenium]", "note": "O–H* + Ru(EtCp)₂ → O–Ru(EtCp)* + EtCpH.", "r²SCAN+rVV10": 1.05, "rev-vdW-DF2": 1.08, "optB88-vdW": 0.65, "HSE06-D3(BJ)": 1.16, "ωB97M-V": 1.34}, {"member": "Ru(tmm)(CO)₃ [tricarbonyl(trimethylenemethane)ruthenium]", "note": "O–H* + Ru(tmm)(CO)₃ → O–Ru(CO)₃(tmm·H)*.", "r²SCAN+rVV10": 0.57, "rev-vdW-DF2": 0.7, "optB88-vdW": 0.39, "HSE06-D3(BJ)": 0.62, "ωB97M-V": 0.74}, {"member": "RuO₄ [ruthenium tetroxide]", "note": "[C₅H₈N₂]H* + RuO₄ → [C₅H₈N₂]ORuO₂(OH)*, where the inhibitor's group is in square brackets.", "r²SCAN+rVV10": 0.43, "rev-vdW-DF2": 0.56, "optB88-vdW": 0.41, "HSE06-D3(BJ)": 0.42}], "agreement": {"margin": 0.1, "all methods": {"on_each_member's_sign": {"agree": 8, "disagree": 0, "too_close_to_tell": 1}, "on_each_pair's_order": {"agree": 32, "disagree": 0, "too_close_to_tell": 4}}, "rev-vdW-DF2 against r²SCAN+rVV10": {"on_each_member's_sign": {"agree": 8, "disagree": 0, "too_close_to_tell": 1}, "on_each_pair's_order": {"agree": 33, "disagree": 0, "too_close_to_tell": 3}, "mean_difference": 0.159, "mean_absolute_difference_as_percent_of_the_mean_size": 22.3, "mean_absolute_difference_in_changes_between_members_as_percent_of_their_mean_size": 11.1}, "optB88-vdW against r²SCAN+rVV10": {"on_each_member's_sign": {"agree": 9, "disagree": 0}, "on_each_pair's_order": {"agree": 32, "disagree": 0, "too_close_to_tell": 4}, "mean_difference": -0.127, "mean_absolute_difference_as_percent_of_the_mean_size": 20.9, "mean_absolute_difference_in_changes_between_members_as_percent_of_their_mean_size": 15.9}, "HSE06-D3(BJ) against r²SCAN+rVV10": {"on_each_member's_sign": {"agree": 9, "disagree": 0}, "on_each_pair's_order": {"agree": 33, "disagree": 0, "too_close_to_tell": 3}, "mean_difference": 0.0256, "mean_absolute_difference_as_percent_of_the_mean_size": 8.9, "mean_absolute_difference_in_changes_between_members_as_percent_of_their_mean_size": 9.6}, "ωB97M-V against r²SCAN+rVV10": {"on_each_member's_sign": {"agree": 7, "disagree": 0}, "on_each_pair's_order": {"agree": 20, "disagree": 0, "too_close_to_tell": 1}, "mean_difference": 0.0643, "mean_absolute_difference_as_percent_of_the_mean_size": 12.6, "mean_absolute_difference_in_changes_between_members_as_percent_of_their_mean_size": 13.1}}}]}